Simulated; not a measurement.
{"material": "I4/mmm MoSi₂(001) on I-42m Cu₂CdSiTe₄(001)", "family": "metals on semiconductors and insulators", "design": {"substrate": "Cu2CdSiTe4", "film": "MoSi2", "fit": 1}, "method": "One abrupt interface between two stoichiometric slabs in vacuum, at 0 K, with the film strained to the substrate. Indices are on the axes of each space group's standard setting. Each crystal was relaxed beforehand in r²SCAN+rVV10 in VASP. The learned potential PET-MAD ranked its faces and endings, and with D3 chose the arrangement, and but for magnetic metals and some other magnets set the film's thinning and inner displacements and each slab's far face, which DFT holds as they are. r²SCAN+rVV10 in our DFT code (PAW, 480 eV, dipole correction) relaxed up to 6 Å on each side of the interface, and the same atoms of each slab alone, for up to three pairs of endings. The values are those of the pair with the highest work of separation less the cost of its two cuts, which is the potential's less what the bare slabs gain in DFT. Band edges are those of the unstrained bulk crystals in HSE06, plus any spin–orbit shift from r²SCAN in VASP, lined up by the atoms' potentials in each slab's middle, and followed to the interface along any field there.", "check_against_measurements": {"summary": "The barriers were compared with published measurements on 249 pairs, whatever face was measured and with a pair's two barriers related by its measured gap, and were 0.45 eV off for electrons and 0.53 for holes (root mean square), with the largest misses on wide gaps. Their differences between two substrates under one metal beat predicting none, though for electrons only narrowly without the gaps of over 5 eV, but those between two metals on one substrate didn't: they were 0.44 eV off against 0.38, though 70% of those measured at 0.2 eV or more had the right sign. The works were compared with those of 62 pairs, mostly from liquid drops on ceramics or glass and then raised by 28% (the median by which the solid metals' calculated surface energies exceed their liquids' measured surface tensions), and were 0.76 J/m² too high on average, most of all on nitrides, SiC and diamond, and their differences were worse than predicting none (1.04 against 0.54 J/m²). The dipole is unchecked. Where two metals' barriers were calculated to differ by 0.65 eV or more, the measured difference was typically a third of that, so a ranking of metals is the calculation's, and may not hold in real contacts. The 25 electron barriers that were calculated at 0.6 eV or less, with 1.5 eV or more for holes, were 0.5 eV too low on average. About a fifth of the library was added after this comparison: most of its magnets, ordered alloys and semimetals, every crystal of over 24 atoms, and those with Pr, Nd or a noble gas. Eleven electron barriers with those metals, seven of them Cr's, were then 0.77 eV off, or 0.43 without Cr on BN, which was 2.2 eV too low. Three more were stopped unfinished.", "properties": {"electron barrier": {"bar": "missed, with an error in a change of substrate of 0.63 eV, against a bar of 0.40 and 1.31 for predicting no change", "least_change_taken_as_resolved": "0.65 eV"}, "hole barrier": {"bar": "missed, with an error in a change of substrate of 0.80 eV, against a bar of 0.40 and 1.71 for predicting no change", "least_change_taken_as_resolved": "0.8 eV"}}, "failed": {"a barrier's change between two metals on one substrate": "an error of 0.44 eV, against a bar of 0.40 and 0.38 for predicting no change", "work of separation": "an error in a change of 1.04 J/m², against a bar of 0.45 and 0.54 for predicting no change"}}, "warnings": ["Nothing tests how far the two crystals would react in time, or whether this interface could be grown. Other faces, endings or oxygen contents can give very different values."], "caution": "Some of these results are doubtful; see the notes after them.", "substrate": {"formula": "Cu2CdSiTe4", "space_group": "I-42m", "lattice_lengths_A": [6.119, 6.119, 11.788], "face": "(001)", "cells_in_the_ending": 1, "outer_planes_before_relaxing": "Cu, Te₂ at 1.4 Å, CdSi at 2.9 Å (the cut goes through a plane of Cu₂, and leaves it partly filled, with Cu)", "on_the_relaxed_bare_face": "each element's outermost atom lies at a depth of 0.0 Å for Cu, 0.0 Å for Te, 1.6 Å for Cd and 1.7 Å for Si", "hse06_gap_eV": 1.14, "r2scan_rvv10_gap_without_spin_orbit_coupling_eV": 0.75, "spin_orbit_coupling_included": true, "bare_ionisation_energy_eV": 4.86, "bare_electron_affinity_eV": 3.72}, "film": {"formula": "MoSi2", "space_group": "I4/mmm", "lattice_lengths_A": [3.198, 3.198, 7.817], "face": "(001)", "cells_in_the_ending": 1, "outer_planes_before_relaxing": "Si, Mo at 1.3 Å, Si at 2.6 Å", "on_the_relaxed_bare_face": "each element's outermost atom lies at a depth of 0.0 Å for Si and 1.3 Å for Mo", "note": "The lattice lengths are the unstrained crystal's, and the bare levels the strained film's.", "bare_work_function_eV": 4.59}, "fit": "4 cells of MoSi₂(001) on 1 of Cu₂CdSiTe₄(001), with [010] along [100], in 37.4 Å² and 68 atoms; the film is strained by −4.3% and −4.3% in the plane and +2.7% along its normal", "values": {"electron_barrier_eV": 0.34, "hole_barrier_eV": 0.8, "work_of_separation_J_per_m2": 1.24, "shortest_distance_across_A": 2.47, "interface_dipole_eV": 0.54}, "standard_errors": {}, "definitions": {"electron_barrier_eV": "The substrate's conduction edge less the Fermi level.", "hole_barrier_eV": "The Fermi level less the substrate's valence edge.", "work_of_separation_J_per_m2": "The energy to part the interface into two relaxed slabs, with the film still strained.", "shortest_distance_across_A": "The shortest distance between an atom of the substrate and one of the film.", "interface_dipole_eV": "How far joining raises the film's levels against the substrate's, from where a common vacuum level puts them."}, "search": ["the learned potential PET-MAD, with D3's dispersion, relaxed 32 placings, and has a work of separation of 1.06 J/m² for this one", "Cu₂CdSiTe₄ ends, before relaxing and in one cell of its face, in Cu, Te₂ at 1.4 Å, CdSi at 2.9 Å (the cut goes through a plane of Cu₂, and leaves it partly filled, with Cu)", "MoSi₂ ends, before relaxing and in one cell of its face, in Si, Mo at 1.3 Å, Si at 2.6 Å"], "other_endings": [], "bonding": "shortest distance across 2.47 Å (Si–Cu, the film's atom first); contacts within 1.17 times their covalent radii and 0.7 Å of both atoms' shortest: Si–Cu 10.7 per nm² at 2.47–2.73 Å, Si–Te 5.3 per nm² at 2.77–2.80 Å, Mo–Cu 2.7 per nm² at 2.82 Å", "structure": {"cell_A": [[6.119, 0.0, 0.0], [0.0, 6.119, 0.0], [0.0, 0.0, 48.0]], "symbols": "Cu Te Te Cd Si Te Te Cu Cu Te Te Cd Si Te Te Cu Cu Te Te Cd Si Te Te Cu Cu Te Te Cd Si Te Te Cu Si Mo Si Si Mo Si Si Mo Si Si Mo Si Si Mo Si Si Mo Si Si Mo Si Si Mo Si Si Mo Si Si Mo Si Si Mo Si Si Mo Si", "substrate_atoms": 32, "positions_from_the_learned_potential_A": [[3.05, 0.03, 6.99], [1.2, 4.6, 6.99], [4.94, 1.54, 6.99], [3.05, 3.06, 8.53], [6.12, 0.0, 8.63], [4.69, 4.71, 10.2], [1.42, 1.41, 10.2], [6.12, 3.06, 11.55], [3.06, 6.12, 11.55], [4.46, 1.65, 12.9], [1.65, 4.46, 12.9], [6.12, 6.12, 14.5], [3.06, 3.06, 14.5], [1.65, 1.65, 16.09], [4.46, 4.46, 16.09], [3.06, 6.12, 17.44], [6.12, 3.06, 17.44], [1.4, 4.71, 18.8], [4.71, 1.4, 18.8], [3.06, 3.06, 20.39], [6.12, 6.12, 20.39], [4.71, 4.71, 21.98], [1.4, 1.4, 21.98], [6.12, 3.06, 23.34], [3.06, 6.12, 23.34], [4.44, 1.68, 24.68], [1.64, 4.48, 24.72], [6.08, 0.06, 26.26], [3.03, 3.06, 26.29], [1.86, 1.4, 27.82], [4.57, 4.4, 27.85], [0.1, 2.86, 29.1], [1.46, 1.53, 41.01], [6.05, 3.06, 39.65], [1.46, 1.53, 38.4], [2.99, 0.0, 37.06], [1.46, 1.53, 35.75], [6.05, 3.06, 34.45], [1.46, 1.52, 33.14], [6.05, 3.06, 31.88], [1.46, 1.57, 30.58], [4.52, 1.53, 41.01], [2.99, 3.06, 39.65], [4.52, 1.53, 38.4], [6.05, 0.0, 37.06], [4.52, 1.53, 35.75], [2.99, 3.06, 34.44], [4.52, 1.52, 33.1], [2.99, 3.06, 31.86], [4.54, 1.58, 30.4], [1.46, 4.59, 41.01], [6.05, 0.0, 39.65], [1.46, 4.59, 38.4], [2.99, 3.06, 37.06], [1.46, 4.59, 35.75], [6.05, 6.12, 34.44], [1.46, 4.6, 33.1], [6.05, 6.12, 31.83], [1.43, 4.53, 30.37], [4.52, 4.59, 41.01], [2.99, 0.0, 39.65], [4.52, 4.59, 38.4], [6.05, 3.06, 37.06], [4.52, 4.59, 35.75], [2.99, 0.0, 34.44], [4.52, 4.6, 33.13], [2.99, 6.12, 31.83], [4.51, 4.56, 30.55]], "relaxed_positions_A": [[3.05, 0.03, 6.99], [1.2, 4.6, 6.99], [4.94, 1.54, 6.99], [3.05, 3.06, 8.53], [6.12, 0.0, 8.63], [4.69, 4.71, 10.2], [1.42, 1.41, 10.2], [6.12, 3.06, 11.55], [3.06, 6.12, 11.55], [4.46, 1.65, 12.9], [1.65, 4.46, 12.9], [6.12, 6.12, 14.5], [3.06, 3.06, 14.5], [1.65, 1.65, 16.09], [4.46, 4.46, 16.09], [3.06, 6.12, 17.44], [6.12, 3.06, 17.44], [1.4, 4.71, 18.8], [4.71, 1.4, 18.8], [3.06, 3.06, 20.39], [6.12, 6.12, 20.39], [4.71, 4.71, 21.98], [1.4, 1.4, 21.98], [6.12, 3.06, 23.34], [3.06, 6.12, 23.34], [4.44, 1.67, 24.66], [1.65, 4.47, 24.69], [6.09, 0.04, 26.22], [3.04, 3.06, 26.3], [1.8, 1.44, 27.84], [4.47, 4.52, 27.83], [0.04, 2.96, 29.09], [1.48, 1.53, 41.1], [6.07, 3.06, 39.73], [1.48, 1.53, 38.48], [3.01, -0.0, 37.15], [1.48, 1.53, 35.84], [6.07, 3.06, 34.51], [1.48, 1.52, 33.19], [6.07, 3.06, 31.9], [1.47, 1.57, 30.61], [4.54, 1.53, 41.1], [3.01, 3.06, 39.73], [4.54, 1.53, 38.48], [6.07, -0.0, 37.15], [4.54, 1.53, 35.84], [3.01, 3.06, 34.5], [4.54, 1.52, 33.15], [3.01, 3.06, 31.89], [4.58, 1.61, 30.4], [1.48, 4.59, 41.1], [6.07, -0.0, 39.73], [1.48, 4.59, 38.48], [3.01, 3.06, 37.15], [1.48, 4.59, 35.84], [6.07, 6.12, 34.5], [1.48, 4.6, 33.15], [6.07, 6.12, 31.86], [1.45, 4.51, 30.4], [4.54, 4.59, 41.1], [3.01, -0.0, 39.73], [4.54, 4.59, 38.48], [6.07, 3.06, 37.15], [4.54, 4.59, 35.84], [3.01, -0.0, 34.5], [4.54, 4.6, 33.19], [3.0, 6.12, 31.87], [4.54, 4.55, 30.6]], "largest_force_eV_per_A": 0.052}, "notes_on_the_results": {"known_limit": "Against measurements of liquid metals on crystals with a gap, this method's works of separation did worse than predicting no change. They are those of ideal, clean faces, and can be many times the measured ones, above all on diamond, SiC and nitrides. Our DFT code often warns that a k-mesh, which is shifted off Γ, lacks the crystal's symmetry. For 107 bulk crystals with that warning, the HSE06 gaps were within 0.1 eV of VASP's. Its effect on the slabs is untested. ", "warnings": ["Cu₂CdSiTe₄'s bare levels, and so the dipole, are those of its partly filled plane, and may be far from a real surface's. So may the line-up, where the crystals hardly bond.", "Alone, the slab of Cu₂CdSiTe₄ has rearranged, moving an atom of Cu by 1.3 Å. Its bare levels are that slab's, and the work is measured against it."]}, "run_times": ["structure search with the learned potential PET-MAD and D3 (68 atoms): 115 s on 16 vCPUs (Intel Xeon).", "r²SCAN+rVV10 potentials and edges of a bulk crystal in our DFT code (8 atoms): 8 s on 16 vCPUs (AMD EPYC).", "HSE06 band edges of a bulk crystal in our DFT code (8 atoms): 15 s on 16 vCPUs (AMD EPYC).", "r²SCAN+rVV10 relaxation of a slab in our DFT code, 3 runs (32 to 68 atoms): 38 to 195 s each on 16 vCPUs (AMD EPYC).", "r²SCAN+rVV10 single point of a slab in our DFT code, 3 runs (32 to 68 atoms): 46 to 136 s each on 16 vCPUs (AMD EPYC, Intel Xeon)."]}